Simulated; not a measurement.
{"formula": "Sr(AsF6)2", "space_group": "I-42d", "property": "elastic stiffness", "method": {"name": "r²SCAN, from the stresses under strains of about 1% with the atoms relaxed, at 0 K", "program": "dft", "known_error": "In our tests of r²SCAN on semiconductors and insulators without moments, the bulk modulus was typically 6% from the measured one (167 crystals), and the shear modulus 4%, mostly too high (57)."}, "notes": ["The constants are the independent ones, in Voigt's notation, with x along a and y in the plane of a and b.", "The first three moduli are a polycrystal's, as Hill's means of Reuss's and Voigt's bounds, and they give the sound speeds and the Debye temperature. The hydrostatic bulk modulus is a single crystal's, in the limit of zero pressure. The minimum conductivity is Cahill's estimate of what vibrations alone would carry in the same solid fully disordered, at high temperature, and isn't the crystal's.", "An elastically stable crystal can still have unstable vibrations.", "The remaining notes are on the crystal's structure and ground state.", "The gap of a halide in r²SCAN is typically 25 to 35% too narrow, by our tests."], "caution": "Some of these results are doubtful; see the notes after them.", "structure": {"cell": {"a": 7.994, "c": 16.248}, "sites": [["Sr", "4a", 0, 0, 0], ["As", "8c", 0, 0, 0.2202], ["F", "16e", 0.0506, 0.1398, 0.8601], ["F", "16e", 0.0553, 0.1456, 0.7087], ["F", "16e", 0.0756, 0.2075, 0.2169]], "relaxed_in": "r²SCAN", "starting_structure": "a guess, made by putting other elements into another crystal's structure, and relaxing or resizing it with learned potentials"}, "values": {"bulk_modulus_GPa": 6.8, "shear_modulus_GPa": 1.8, "young_modulus_GPa": 4.9, "poisson_ratio": 0.38, "elastically_stable": true, "elastic_constants_GPa": {"C11": 12.0, "C12": 7.7, "C13": 2.9, "C33": 11.5, "C44": 1.5, "C66": 0.6}, "density_g_per_cm3": 2.98, "hydrostatic_bulk_modulus_GPa": 6.7, "bulk_modulus_bounds_GPa": [6.7, 6.9], "shear_modulus_bounds_GPa": [1.3, 2.2], "universal_anisotropy_index": 3.2, "bulk_over_shear_modulus": 3.87, "young_moduli_along_x_y_z_GPa": [7.0, 7.0, 10.6], "linear_compressibilities_along_x_y_z_per_TPa": [41.0, 41.0, 66.3], "longitudinal_sound_speed_km_per_s": 1.76, "transverse_sound_speed_km_per_s": 0.77, "mean_sound_speed_km_per_s": 0.87, "debye_temperature_K": 100, "minimum_lattice_thermal_conductivity_W_per_m_K": 0.27}, "ground_state": {"method": "r²SCAN", "program": "dft", "energy_above_hull_meV_per_atom": 0, "magnetic_order": "none"}, "notes_on_the_results": {"notes": ["The crystal is so anisotropic that its polycrystal's shear modulus, and what follows from that, is only a rough guide."]}, "run_times": {"this_property": ["r²SCAN relaxation in a fixed cell for the elastic constants, 5 runs (30 atoms, 36 k-points): from 16 s (2 steps) to 71 s (8 steps) on 16 vCPUs (AMD EPYC), summing to 3.3 min."]}}